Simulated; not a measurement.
{"reaction": "TaH3Cp2 + H → TaH2Cp2 + H2", "what": "Abstraction in the gas: H takes H from Ta.", "abbreviations": {"Cp": "cyclopentadienyl, C5H5"}, "about": "One reaction of two uncharged molecules in the gas. The first is a precursor for atomic layer or chemical vapour deposition, a fragment of one or the product of its earlier exchanges, and the other a co-reactant, etchant, by-product or radical that it may meet. Such reactions run where doses overlap, and are only analogues of those on a surface. The reaction was listed by rule, so the same pair may react faster in another way, and its molecules may never have been made. Each is taken as a monomer, though some, such as BH3 and many of Al's, dimerise. Formulas show which atoms are joined, and no multiple bonds.", "method": {"program": "PySCF 2.15.1, in Gaussian basis sets with density fitting. Elements beyond Kr have scalar-relativistic core potentials, and lighter ones no relativity.", "search": "The learned potential OrbMol-v2 searched each molecule's shapes, conformers and spins. It sought the path from random guesses with the bonds half made, and by drawing the free molecules together, and followed each saddle down on both sides. Isomers of one complex are taken to interconvert freely.", "structures": "The lowest few forms of each molecule and the lowest path's saddles were relaxed in ωB97X-D3(BJ), in def2-TZVP with def2-SVP on C and H. So were that path's intermediates, and the reactants' complex and the deepest one where the potential binds them by over 34 kJ/mol, in one whole spin. That functional also gave the harmonic vibrations (by finite differences), the dipoles, the Mayer bond orders and the Hirshfeld charges, whose free atoms are spherical, spin-restricted Hartree–Fock ones.", "energies": "Single points on those structures in def2-TZVPD, with no counterpoise correction. ωB97M-V is the main method, and each molecule has the spin that is lowest in it. Open shells are unrestricted, and so is a singlet saddle, pair's complex or molecule with a partly filled d shell, where ωB97X-D3(BJ) finds that lower. Those states were tested for stability only in that functional, from which the others start. The d⁰ molecules of Cr, Ru and Os were tested too, unless a doubt says otherwise, but are taken as open shells only where all four functionals prefer that by 8 kJ/mol or more, since exact exchange favours it. Other singlet molecules are restricted and untested. r²SCAN has no exact exchange, and usually puts barriers too low. Spin–orbit coupling is left out, but for the levels of free O, OH and halogen atoms, which are from separate first-order PBE0 runs in our DFT code.", "thermal_terms": "Ideal gases at 1 bar, of rigid rotors with unscaled harmonic vibrations, each in one conformer. The entropy of modes under about 100 cm⁻¹ is damped by Grimme's formula. All the methods share these terms.", "rates": "Transition-state theory from the free reactants over each saddle, with Eckart's tunnelling. That is in series with their meeting, as hard spheres 5 Å across, and with the products' parting, by detailed balance with such a meeting (or for a single product, with its falling apart at kT/h). They're forward rates, in the limit of high pressure, with any complex in a steady state. An error of 10 kJ/mol changes one eightfold at 300 °C. The shared entropies' error can be tenfold too, and isn't in the spread."}, "known_errors": ["Against measurements on small molecules, ωB97M-V missed three of our five marks. Its reaction enthalpies are off by 7 kJ/mol on average (8%) in 27 cases with no transition metal, which passed, and by 20 (24%) in 14 with one, which missed. Its 16 rates of abstraction are off threefold on average, which passed. Its 12 other rates are off twentyfold, and their changes between like cases by 106%, which missed. The worst are its only two of transition metals: Ti(NMe2)4 with NH3 is ten million times too slow, for no known reason, and Fe(CO)4 with H2, which changes spin, 20,000 times too fast. Its 20 activation energies are off by 7 kJ/mol (42%), which missed. In that order CCSD(T), which lacks that Ti case, is off by 6%, 16%, elevenfold, eightfold and 21%. Four more cases have no calculated rate. Nearly all the rates are of silanes and germanes, and none is of Mo, W, Ru, Rh or Ir, nor of an exchange between centres, a silylation, an addition to an oxo or a transfer of O.", "In 47 random cases with a rate, most of them small, a separate search from other random starts gave one over ten times higher in 1 (2%), by 300,000 times, and over ten times lower in 2.", "DFT refines only the potential's lowest saddle for a stage, unless that fails. "], "molecules": {"TaH3Cp2": {"spin": "singlet", "reacting_bonds": ["Ta–H 1.77 Å, order 0.92"], "charges_e": ["Ta +0.25"], "dipole_D": 2.84, "symmetry_number": 2}, "H": {"spin": "doublet", "dipole_D": 0.0, "symmetry_number": 1}, "TaH2Cp2": {"spin": "doublet", "charges_e": ["Ta +0.26"], "dipole_D": 2.57, "symmetry_number": 2}, "H2": {"spin": "singlet", "reacting_bonds": ["H–H 0.76 Å, order 1.00"], "dipole_D": 0.0, "symmetry_number": 2}}, "reaction_enthalpy_at_298_K_kJ_mol": {"ωB97M-V": -172.1, "PW6B95-D3(BJ)": -167.9, "PBE0-D3(BJ)": -159.9, "r²SCAN-D4": -168.6, "range": "12.2 kJ/mol, 7% of their mean size", "signs": "agree"}, "of_which_zero_point_kJ_mol": 0.5, "reaction_entropy_at_298_K_J_mol_K": 23.7, "ωB97M-V_reaction_free_energy_at_1_bar_kJ_mol": {"100 °C": -180.9, "200 °C": -183.2, "300 °C": -185.5, "400 °C": -187.8}, "paths": [{"whole_spin": "doublet", "tries": 224, "path": "The lowest found. A lower one may exist.", "stages": [{"saddle_between": "the reactants' complex and the products' complex, by descents in DFT", "imaginary_mode_cm-1": "251i", "enthalpy_over_the_free_reactants_at_298_K_kJ_mol": {"ωB97M-V": -1.0, "PW6B95-D3(BJ)": -5.9, "PBE0-D3(BJ)": -6.5, "r²SCAN-D4": -14.5, "range": "13.5 kJ/mol, of values near zero", "signs": "too near zero to tell"}, "of_which_zero_point_kJ_mol": 1.2, "entropy_at_298_K_J_mol_K": -79.8, "parting": ["Ta–H 1.76 Å, order 0.86"], "forming": ["H–H 2.02 Å, order 0.00"], "charge_on_the_first_reactants_atoms_e": 0.0, "spin_on_them": 0.14, "structure_Å": "Ta 0.00 0.00 0.00; C 1.11 2.01 -0.69; H 1.09 2.36 -1.72; C 0.18 2.36 0.33; H -0.69 3.00 0.20; C 0.60 1.75 1.54; H 0.11 1.85 2.51; C 1.76 0.99 1.27; H 2.32 0.39 1.99; C 2.08 1.15 -0.12; H 2.93 0.71 -0.63; C 0.89 -2.12 0.63; H 1.60 -2.20 1.45; C 1.21 -1.91 -0.74; H 2.21 -1.81 -1.16; C 0.00 -1.89 -1.48; H -0.09 -1.78 -2.56; C -1.07 -2.06 -0.56; H -2.13 -2.08 -0.81; C -0.52 -2.23 0.74; H -1.08 -2.41 1.65; H -1.66 0.53 -0.28; H -0.43 0.45 -1.63; H -1.08 0.02 1.39; H -0.68 -0.48 3.31"}], "lowest_complexes_found": [{"what": "the reactants' complex", "enthalpy_over_the_free_reactants_at_298_K_kJ_mol": {"ωB97M-V": 1.0, "PW6B95-D3(BJ)": -2.2, "PBE0-D3(BJ)": -2.0, "r²SCAN-D4": -3.2, "range": "4.2 kJ/mol, of values near zero", "signs": "too near zero to tell"}, "entropy_at_298_K_J_mol_K": -63.7, "parting": ["Ta–H 1.75 Å, order 0.90"], "forming": ["H–H 3.14 Å, order 0.00"], "charge_on_the_first_reactants_atoms_e": -0.02, "spin_on_them": 0.04}]}], "rates": {"°C": [100, 200, 300, 400], "log10_rate_constant_cm3_per_molecule_and_s": {"ωB97M-V": [-10.5, -10.4, -10.3, -10.2], "PW6B95-D3(BJ)": [-9.8, -9.8, -9.8, -9.8], "PBE0-D3(BJ)": [-9.7, -9.8, -9.8, -9.8], "r²SCAN-D4": [-8.9, -9.1, -9.2, -9.2], "range": [1.6, 1.3, 1.1, 1.0]}, "ωB97M-V_log10_chance_per_collision": [-1.8, -1.7, -1.7, -1.7], "ωB97M-V_limited_at_300_°C_by": "a saddle", "ωB97M-V_tunnelling_factor_at_the_highest_saddle": [1.0, 1.0, 1.0, 1.0]}, "doubts": ["An open 5d shell has strong spin–orbit coupling, which is left out, and can move these energies by tens of kJ/mol."], "run_times": ["search over shapes, conformers and spins, with the learned potential OrbMol-v2, 3 runs (2 to 24 atoms): 12 to 188 s each on 4 vCPUs (AMD EPYC, Intel Xeon).", "ωB97X-D3(BJ) relaxations and vibrations, and single points in four functionals, in PySCF, 2 runs (23 to 24 atoms): 2,384 to 2,804 s each on 8 vCPUs (AMD EPYC).", "ωB97X-D3(BJ) relaxations and vibrations, and single points in four functionals, in PySCF, 2 runs (1 to 2 atoms): 3 to 8 s each on 4 vCPUs (AMD EPYC).", "search for a reaction's path, with the learned potential OrbMol-v2, 2 runs (25 atoms): 872 to 1,097 s each on 16 vCPUs (AMD EPYC).", "ωB97X-D3(BJ) saddle search and vibrations, and single points in four functionals, in PySCF (25 atoms): 7,659 s on 8 vCPUs (Intel Xeon).", "ωB97X-D3(BJ) relaxation of a complex, its vibrations, and single points in four functionals, in PySCF (25 atoms): 4,962 s on 8 vCPUs (AMD EPYC)."]}